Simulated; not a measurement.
{"reaction": "NbBr5 + Al(N(CH3)2)3 → Nb(N(CH3)2)Br4 + Al(N(CH3)2)2Br", "what": "Exchange of ligands in the gas: Br on Nb changes places with N(CH3)2 on the Al of Al(N(CH3)2)3.", "about": "One reaction of two uncharged molecules in the gas. The first is a precursor for atomic layer or chemical vapour deposition, a fragment of one or the product of its earlier exchanges, and the other a co-reactant, etchant, by-product or radical that it may meet. Such reactions run where doses overlap, and are only analogues of those on a surface. The reaction was listed by rule, so the same pair may react faster in another way, and its molecules may never have been made. Each is taken as a monomer, though some, such as BH3 and many of Al's, dimerise. Formulas show which atoms are joined, and no multiple bonds.", "method": {"program": "PySCF 2.15.1, in Gaussian basis sets with density fitting. Elements beyond Kr have scalar-relativistic core potentials, and lighter ones no relativity.", "search": "The learned potential OrbMol-v2 searched each molecule's shapes, conformers and spins. It sought the path from random guesses with the bonds half made, and by drawing the free molecules together, and followed each saddle down on both sides. Isomers of one complex are taken to interconvert freely.", "structures": "The lowest few forms of each molecule and the lowest path's saddles were relaxed in ωB97X-D3(BJ), in def2-TZVP with def2-SVP on C and H. So were that path's intermediates, and the reactants' complex and the deepest one where the potential binds them by over 34 kJ/mol, in one whole spin. That functional also gave the harmonic vibrations (by finite differences), the dipoles, the Mayer bond orders and the Hirshfeld charges, whose free atoms are spherical, spin-restricted Hartree–Fock ones.", "energies": "Single points on those structures in def2-TZVPD, with no counterpoise correction. ωB97M-V is the main method, and each molecule has the spin that is lowest in it. Open shells are unrestricted, and so is a singlet saddle, pair's complex or molecule with a partly filled d shell, where ωB97X-D3(BJ) finds that lower. Those states were tested for stability only in that functional, from which the others start. The d⁰ molecules of Cr, Ru and Os were tested too, unless a doubt says otherwise, but are taken as open shells only where all four functionals prefer that by 8 kJ/mol or more, since exact exchange favours it. Other singlet molecules are restricted and untested. r²SCAN has no exact exchange, and usually puts barriers too low. Spin–orbit coupling is left out, but for the levels of free O, OH and halogen atoms, which are from separate first-order PBE0 runs in our DFT code.", "thermal_terms": "Ideal gases at 1 bar, of rigid rotors with unscaled harmonic vibrations, each in one conformer. The entropy of modes under about 100 cm⁻¹ is damped by Grimme's formula. All the methods share these terms.", "rates": "Transition-state theory from the free reactants over each saddle, with Eckart's tunnelling. That is in series with their meeting, as hard spheres 5 Å across, and with the products' parting, by detailed balance with such a meeting (or for a single product, with its falling apart at kT/h). They're forward rates, in the limit of high pressure, with any complex in a steady state. An error of 10 kJ/mol changes one eightfold at 300 °C. The shared entropies' error can be tenfold too, and isn't in the spread."}, "known_errors": ["Against measurements on small molecules, ωB97M-V missed three of our five marks. Its reaction enthalpies are off by 7 kJ/mol on average (8%) in 27 cases with no transition metal, which passed, and by 20 (24%) in 14 with one, which missed. Its 16 rates of abstraction are off threefold on average, which passed. Its 12 other rates are off twentyfold, and their changes between like cases by 106%, which missed. The worst are its only two of transition metals: Ti(NMe2)4 with NH3 is ten million times too slow, for no known reason, and Fe(CO)4 with H2, which changes spin, 20,000 times too fast. Its 20 activation energies are off by 7 kJ/mol (42%), which missed. In that order CCSD(T), which lacks that Ti case, is off by 6%, 16%, elevenfold, eightfold and 21%. Four more cases have no calculated rate. Nearly all the rates are of silanes and germanes, and none is of Mo, W, Ru, Rh or Ir, nor of an exchange between centres, a silylation, an addition to an oxo or a transfer of O.", "In 47 random cases with a rate, most of them small, a separate search from other random starts gave one over ten times higher in 1 (2%), by 300,000 times, and over ten times lower in 2.", "DFT refines only the potential's lowest saddle for a stage, unless that fails. "], "molecules": {"NbBr5": {"spin": "singlet", "reacting_bonds": ["Nb–Br 2.45 Å, order 1.16"], "charges_e": ["Nb +0.61"], "dipole_D": 0.01, "symmetry_number": 6}, "Al(N(CH3)2)3": {"spin": "singlet", "reacting_bonds": ["Al–N 1.78 Å, order 1.11"], "charges_e": ["Al +0.58"], "dipole_D": 0.0, "symmetry_number": 6}, "Nb(N(CH3)2)Br4": {"spin": "singlet", "reacting_bonds": ["Nb–N 1.88 Å, order 1.31"], "charges_e": ["Nb +0.67"], "dipole_D": 5.04, "symmetry_number": 2}, "Al(N(CH3)2)2Br": {"spin": "singlet", "reacting_bonds": ["Al–Br 2.26 Å, order 1.12"], "charges_e": ["Al +0.54"], "dipole_D": 2.36, "symmetry_number": 2}}, "reaction_enthalpy_at_298_K_kJ_mol": {"ωB97M-V": -95.2, "PW6B95-D3(BJ)": -83.2, "PBE0-D3(BJ)": -88.8, "r²SCAN-D4": -83.4, "range": "12.0 kJ/mol, 14% of their mean size", "signs": "agree"}, "of_which_zero_point_kJ_mol": 1.3, "reaction_entropy_at_298_K_J_mol_K": 31.0, "ωB97M-V_reaction_free_energy_at_1_bar_kJ_mol": {"100 °C": -106.6, "200 °C": -109.4, "300 °C": -112.2, "400 °C": -115.0}, "paths": [{"whole_spin": "singlet", "tries": 116, "path": "The lowest found. A lower one may exist.", "stages": [{"no_barrier": "On the potential the free reactants can fall together into an intermediate with both the old and the new bonds with no barrier. ωB97X-D3(BJ) single points at 20 places on that approach, from +4 to -165 kJ/mol over those molecules in their lowest spins, show none over 4 kJ/mol, though one between two of them wouldn't show, and that functional and basis tend to bind more than ωB97M-V does."}, {"saddle_between": "an intermediate with both the old and the new bonds and the products' complex, by descents in DFT", "imaginary_mode_cm-1": "27i", "enthalpy_over_the_free_reactants_at_298_K_kJ_mol": {"ωB97M-V": -107.1, "PW6B95-D3(BJ)": -115.9, "PBE0-D3(BJ)": -104.7, "r²SCAN-D4": -89.2, "range": "26.7 kJ/mol, 26% of their mean size", "signs": "agree"}, "of_which_zero_point_kJ_mol": 9.2, "entropy_at_298_K_J_mol_K": -222.4, "parting": ["Nb–Br 2.72 Å, order 0.73", "Al–N 1.97 Å, order 0.53"], "forming": ["Nb–N 2.14 Å, order 0.71", "Al–Br 2.38 Å, order 0.63"], "charge_on_the_first_reactants_atoms_e": 0.01, "structure_Å": "Nb 0.00 0.00 0.00; Br -0.75 -0.79 -2.21; Br 0.08 -2.43 0.47; Br -0.20 0.09 2.46; Br -2.07 1.34 -0.10; Br 1.02 2.48 0.45; Al 2.33 1.70 -1.38; C 4.85 2.39 -0.18; H 5.74 1.73 -0.17; H 4.28 2.20 0.74; H 5.22 3.43 -0.11; N 4.03 2.20 -1.36; C 4.71 2.63 -2.57; H 5.61 2.02 -2.78; H 5.03 3.69 -2.50; H 4.03 2.55 -3.44; C 2.47 -1.09 -1.63; H 2.32 -2.11 -1.26; H 3.55 -0.94 -1.84; H 1.90 -0.96 -2.55; N 2.05 -0.10 -0.62; C 2.89 -0.31 0.59; H 3.95 -0.20 0.32; H 2.66 0.42 1.38; H 2.73 -1.33 0.99; C 0.11 2.71 -2.96; H -0.14 3.22 -2.02; H -0.77 2.11 -3.26; H 0.26 3.49 -3.74; N 1.29 1.88 -2.82; C 1.62 1.22 -4.07; H 0.83 0.50 -4.37; H 1.72 1.95 -4.90; H 2.57 0.67 -4.00"}], "lowest_complexes_found": [{"what": "an intermediate with both the old and the new bonds", "enthalpy_over_the_free_reactants_at_298_K_kJ_mol": {"ωB97M-V": -135.9, "PW6B95-D3(BJ)": -138.4, "PBE0-D3(BJ)": -130.4, "r²SCAN-D4": -115.6, "range": "22.8 kJ/mol, 18% of their mean size", "signs": "agree"}, "entropy_at_298_K_J_mol_K": -202.5, "parting": ["Nb–Br 2.69 Å, order 0.71", "Al–N 1.98 Å, order 0.55"], "forming": ["Nb–N 2.22 Å, order 0.59", "Al–Br 2.42 Å, order 0.59"], "charge_on_the_first_reactants_atoms_e": 0.12}, {"what": "the products' complex", "enthalpy_over_the_free_reactants_at_298_K_kJ_mol": {"ωB97M-V": -155.2, "PW6B95-D3(BJ)": -145.9, "PBE0-D3(BJ)": -150.7, "r²SCAN-D4": -139.7, "range": "15.5 kJ/mol, 10% of their mean size", "signs": "agree"}, "entropy_at_298_K_J_mol_K": -166.9, "parting": ["Nb–Br 4.24 Å, order 0.03", "Al–N 3.80 Å, order 0.00"], "forming": ["Nb–N 1.86 Å, order 1.41", "Al–Br 2.30 Å, order 1.00"], "other_bonds_between_the_two": ["Br–Al 2.56 Å, order 0.48"], "charge_on_the_first_reactants_atoms_e": -0.08}, {"what": "the reactants' complex", "enthalpy_over_the_free_reactants_at_298_K_kJ_mol": {"ωB97M-V": -37.6, "PW6B95-D3(BJ)": -50.3, "PBE0-D3(BJ)": -49.5, "r²SCAN-D4": -47.8, "range": "12.7 kJ/mol, 27% of their mean size", "signs": "agree"}, "entropy_at_298_K_J_mol_K": -180.4, "parting": ["Nb–Br 2.51 Å, order 1.00", "Al–N 1.82 Å, order 0.98"], "forming": ["Nb–N 4.01 Å, order 0.06", "Al–Br 2.78 Å, order 0.30"], "other_bonds_between_the_two": ["Nb–H 2.13 Å, order 0.16"], "charge_on_the_first_reactants_atoms_e": 0.08}]}], "rates": {"°C": [100, 200, 300, 400], "log10_rate_constant_cm3_per_molecule_and_s": {"ωB97M-V": [-9.7, -9.6, -9.6, -9.7], "PW6B95-D3(BJ)": [-9.7, -9.6, -9.6, -9.6], "PBE0-D3(BJ)": [-9.7, -9.6, -9.6, -9.8], "r²SCAN-D4": [-9.7, -9.7, -9.8, -10.6], "range": [0.0, 0.1, 0.2, 1.0]}, "ωB97M-V_log10_chance_per_collision": [0.0, 0.0, 0.0, -0.1], "ωB97M-V_limited_at_300_°C_by": "the reactants' meeting, so this is only a ceiling, and the need to line up can make the real rate far lower", "ωB97M-V_tunnelling_factor_at_the_highest_saddle": [1.0, 1.0, 1.0, 1.0]}, "doubts": ["Some of these results are doubtful; see the notes after them."], "notes_on_the_results": {"doubts": ["Its highest saddle lies below the free reactants in electronic energy, where transition-state theory overstates the rate."]}, "run_times": ["search over shapes, conformers and spins, with the learned potential OrbMol-v2, 3 runs (6 to 20 atoms): 20 to 68 s each on 4 vCPUs (AMD EPYC).", "ωB97X-D3(BJ) relaxations and vibrations, and single points in four functionals, in PySCF, 2 runs (6 to 20 atoms): 955 to 1,232 s each on 8 vCPUs (AMD EPYC).", "search over shapes, conformers and spins, with the learned potential OrbMol-v2 (28 atoms): 123 s on 16 vCPUs (AMD EPYC).", "ωB97X-D3(BJ) relaxations and vibrations, and single points in four functionals, in PySCF, 2 runs (14 to 28 atoms): 1,302 to 3,050 s each on 16 vCPUs (AMD EPYC, Intel Xeon).", "search for a reaction's path, with the learned potential OrbMol-v2 (34 atoms): 1,424 s on 16 vCPUs (Intel Xeon).", "ωB97X-D3(BJ) single points along a path, in PySCF (34 atoms): 4,709 s on 32 vCPUs (Intel Xeon).", "ωB97X-D3(BJ) saddle search and vibrations, and single points in four functionals, in PySCF (34 atoms): 37,579 s on 32 vCPUs (AMD EPYC).", "ωB97X-D3(BJ) relaxation of a complex, its vibrations, and single points in four functionals, in PySCF, 3 runs (34 atoms): 30,233 to 37,857 s each on 32 vCPUs (AMD EPYC, Intel Xeon)."]}